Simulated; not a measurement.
{"film": "amorphous InGaZnO₄", "defect": "an oxygen vacancy", "series": "Oxygen vacancies in amorphous InGaZnO₄, from site to site", "method": "Plane-wave PAW DFT in our DFT code, at the one k-point (¼, ¼, ¼) and at the film's own fixed lattice. r²SCAN found the structures, with the middle of a smooth cutoff at 330 eV in the searches and then at 540 eV. HSE06, DD-PBE0 and HISS are single points at those structures, at 510 eV. DD-PBE0 has 1/ε∞ = 0.276 of exact exchange, by the film's calculated ε∞, and HISS is a double range-separated hybrid. An even number of electrons was relaxed without spin, and then tested for a lower magnetic state in r²SCAN, but in the hybrids only at saddles with a narrow gap. \"HSE06, relaxed\" is no single point, but has each structure converged again in HSE06. At each charge DFT relaxed starting structures about the site, and for a full shell that stayed there a learned potential proposed more. The lowest form at the site was taken, which needn't be the lowest in the cell. Where hops were searched, it then settled, step by step, into any lower minimum that it reaches with its electrons kept, either over less than 0.2 eV or, if that minimum is no hop away, by a way no higher than its lowest hop. Values are for the settled form unless they say otherwise. A vacancy lies at that O site of the perfect film which is left over when all O are matched to those by the least movement, so it can move while trapped electrons stay on some of the same metals. An ionised one often settles at another site, and its main level then includes that move. Annealing, which wasn't done, would let an ionised one find lower sites and the glass close up further about it, and so raise its levels. A hop moves an O or H by over 1.5 Å to another site, or changes what an H is bonded to. It keeps any trapped electrons at every minimum and saddle on its way, and in r²SCAN has a barrier back of at least 0.15 eV. Its barrier is r²SCAN's highest saddle over the start, with no zero-point energy or correction for images. Where it has several, those within 0.1 eV of that one were tested too, and some lower ones, as where its prefactor is large. Its rate adds the waiting time over any of them that lengthens the wait by a quarter or more in some method. An untested one may still be the slowest. A rate is along that one way, and counts no time in any minimum but the start. A hop's end may fall further. A single hop may be undone, so these aren't the activation energies of diffusion. Climbing-image nudged elastic bands (NEBs) ran towards the likeliest neighbouring minima. A saddle was sought at each hump, and any that converged was relaxed down both sides, until saddles, or NEBs with no hump, joined the two ends, or a few rounds had run. The lowest hops found are given, with each sort of end in turn. Rates are from harmonic transition-state theory with quantum modes and no thermal expansion, times Skodje and Truhlar's tunnelling factor for a parabolic barrier. A prefactor is one saddle's rate divided by exp(−barrier/kT), so it includes the zero-point energy, which the barrier leaves out. Every method's rate has r²SCAN's prefactor, in which any other mode within 15 cm⁻¹ of zero counts as 15. The modes are the whole cell's, at the lower cutoff. Structures and charges are r²SCAN's. In, Ga and Zn count as bonded to O within 2.65, 2.35 and 2.5 Å, and to H within 2.45, 2.2 and 2.25. A bond to O is broken or made if it passes that by 0.15 Å on both sides. Coordinates are in Å from the O, the vacant site, the H or the middle of two H.", "film's_making": "The film is modelled by 8 cubic, periodic and stoichiometric cells of 168 atoms, with no surface and no hydrogen of their own. A learned potential cooled each from a melt, at 10 K/ps from 1,900 to 700 K, at no pressure. r²SCAN relaxed the cells to zero pressure, though a cube keeps a shear stress of about 1 GPa, and aged them: it put a vacancy (neutral, and +2) or a proton at each O, or a hydride beside each metal atom, relaxed, undid that and relaxed again, and kept any form that was over 0.04 eV lower with no O–O or metal–metal bond. A wider search can still find lower ones. A sputtered or ALD film isn't made so, and its structure may differ.", "known_errors": "At 34 sites r²SCAN's search was repeated with twice the effort and another seed. Of their 50 lowest barriers, 37 stayed within 0.05 eV. The rest moved by a median of 24%, and three several-fold, mostly as the defect began in another form. At the full cutoff and with opposite finite differences, 12 hops' r²SCAN prefactors moved by 0.08 of a decade (root mean square; 20%), but the harmonic approximation itself wasn't tested. Converged again in cells eight times as large, in r²SCAN at the lower cutoff, 61 barriers moved by 0.10 eV (root mean square; 12% of their mean), and most where the defect rearranges the film widely. Nine more had saddles whose filled level lay over r²SCAN's conduction edge or within 0.3 eV of it, and at least four of those ionised. Even with their electrons kept at the defect, the nine fell by 25% on average (17% in HSE06 at those structures), and two by over 75%. At the same structures, 31 r²SCAN barriers differed in VASP by 0.05 eV (root mean square; 6%). Against the RPA at the same structures, 36 barriers of defects with H were on average 12% lower in r²SCAN, and 7 to 8% in HSE06 and DD-PBE0, while HISS's scattered by 12%. For 24 of bare vacancies, the root mean square difference was 5% in HSE06 and DD-PBE0, 10% in r²SCAN and 14% in HISS. ", "lab_check": "We found no measured barrier or rate that is known to be this defect's, so these values are unchecked. Models of films' anneals and transistors' drift that were built on like calculations have missed their tests against measurements.", "cell": {"atoms": "In24 Ga24 Zn24 O96", "side_Å": 12.93, "film's_density_g/cm³": 5.84}, "site": "cell 2, site 136 (GaZn2), an O that was chosen at random, apart from its cell's others", "charges": [{"charge": "+2", "start": {"vacant_O_site_in_the_perfect_film": {"its_metals_(and_how_many_O_each_has)": "Ga at 1.83 Å (4 O), Zn at 1.93 Å (4 O), Zn at 1.96 Å (4 O)", "Bader_charge_e": -1.29, "electron's_potential_energy_over_the_mean_at_O_eV": 0.13}}, "search": "11 relaxations at neighbouring places, 47 NEBs and 13 saddles", "hops": [{"hop": "the vacancy moves", "saddles_on_the_way": 3, "film's_change": {"furthest_move": "O by 3.95 Å", "move_over_0.5_Å": "4 O and 3 Zn", "bonds_broken": "1 Ga–O and 6 Zn–O", "bonds_made": "5 Zn–O"}, "saddle": {"its_unstable_mode_moves_most": "O", "moving_O's_metals": "Zn at 1.78 Å (2 O), Zn at 1.87 Å (5 O)", "atoms_within_3.5_Å_of_the_moving_O_xyz": "O 0.00 0.00 0.00; Zn -1.68 0.53 -0.24; Zn 0.77 -1.66 0.38; Zn 2.33 1.30 -1.14; O 0.11 2.45 1.76; O 2.43 -0.03 1.91; Ga 1.81 1.71 2.00; O 1.35 -2.31 -1.82; O -0.87 -3.23 -0.35; O 1.89 0.49 -2.76", "imaginary_wavenumber_cm⁻¹": 52}, "end": {"metals_about_the_emptied_site": "GaZn2"}, "end_over_the_start_eV": {"r²SCAN": 0.99, "HSE06": 1.11, "DD-PBE0": 1.15, "HISS": 1.29, "HSE06, relaxed": 1.08}, "barrier_eV": {"r²SCAN": 1.21, "HSE06": 1.31, "DD-PBE0": 1.36, "HISS": 1.51, "HSE06, relaxed": 1.31}, "barrier's_range_across_methods": {"eV": 0.29, "percent_of_their_mean": 22}, "zero-point_change_eV": -0.09, "other_saddles_that_slow_it": [{"over_r²SCAN's_highest_eV": {"r²SCAN": -0.47, "HSE06": -0.58, "DD-PBE0": -0.63, "HISS": -0.88}, "imaginary_wavenumber_cm⁻¹": 80, "zero-point_change_eV": 0.04, "prefactor_THz": {"100 °C": 1.2, "250 °C": 1.6, "400 °C": 1.7}}], "rates": {"100 °C": {"prefactor_THz": 13000.0, "log10_of_the_rate_per_second": {"r²SCAN": -0.3, "HSE06": -1.6, "DD-PBE0": -2.3, "HISS": -4.2, "HSE06, relaxed": -1.6}, "range_in_decades": 4.0}, "250 °C": {"prefactor_THz": 11000.0, "log10_of_the_rate_per_second": {"r²SCAN": 4.3, "HSE06": 3.4, "DD-PBE0": 2.9, "HISS": 1.5, "HSE06, relaxed": 3.4}, "range_in_decades": 2.7}, "400 °C": {"prefactor_THz": 9900.0, "log10_of_the_rate_per_second": {"r²SCAN": 6.5, "HSE06": 6.1, "DD-PBE0": 5.7, "HISS": 4.7, "HSE06, relaxed": 6.1}, "range_in_decades": 1.7}}, "notes": ["Its prefactor is unusually large, as the modes are much softer at the saddle. The harmonic rate may be too high.", "Its rates count the other saddle given too, while the barrier and the prefactor beside them are those of r²SCAN's highest alone. A height over it is from single points at both saddles, as the search left them, with spin tested only at a narrow gap. Relaxed HSE06 takes HSE06's."]}, {"hop": "the vacancy moves", "saddles_on_the_way": 2, "film's_change": {"furthest_move": "O by 3.32 Å", "move_over_0.5_Å": "11 O, 5 Zn, 4 Ga and 2 In", "bonds_broken": "4 In–O, 5 Ga–O and 9 Zn–O", "bonds_made": "2 In–O, 3 Ga–O and 8 Zn–O"}, "saddle": {"its_unstable_mode_moves_most": "Ga", "moving_O's_metals": "Zn at 1.88 Å (3 O), Zn at 1.99 Å (4 O), Zn at 2.02 Å (4 O)", "atoms_within_3.5_Å_of_the_moving_O_xyz": "O 0.00 0.00 0.00; Zn -0.99 1.30 0.92; Zn -0.98 -1.56 -0.73; Zn 1.36 -0.93 1.17; O 0.62 -2.56 0.20; Ga 1.71 0.11 -2.21; O 0.21 0.10 -3.13; O 2.59 -1.21 -1.39; O -2.23 2.46 -0.08; O 1.25 -0.80 3.09; O -1.27 1.75 2.74", "imaginary_wavenumber_cm⁻¹": 120}, "end": {"metals_about_the_emptied_site": "InGaZn2"}, "end_over_the_start_eV": {"r²SCAN": 1.56, "HSE06": 1.51, "DD-PBE0": 1.58, "HISS": 1.72, "HSE06, relaxed": 1.5}, "barrier_eV": {"r²SCAN": 2.47, "HSE06": 2.45, "DD-PBE0": 2.53, "HISS": 2.7, "HSE06, relaxed": 2.45}, "barrier's_range_across_methods": {"eV": 0.25, "percent_of_their_mean": 10}, "zero-point_change_eV": -0.08, "rates": {"100 °C": {"prefactor_THz": 4500.0, "log10_of_the_rate_per_second": {"r²SCAN": -17.7, "HSE06": -17.5, "DD-PBE0": -18.5, "HISS": -20.8, "HSE06, relaxed": -17.5}, "range_in_decades": 3.4}, "250 °C": {"prefactor_THz": 3900.0, "log10_of_the_rate_per_second": {"r²SCAN": -8.2, "HSE06": -8.0, "DD-PBE0": -8.8, "HISS": -10.4, "HSE06, relaxed": -8.1}, "range_in_decades": 2.4}, "400 °C": {"prefactor_THz": 3700.0, "log10_of_the_rate_per_second": {"r²SCAN": -2.9, "HSE06": -2.8, "DD-PBE0": -3.4, "HISS": -4.7, "HSE06, relaxed": -2.8}, "range_in_decades": 1.9}}, "notes": ["Its prefactor is unusually large, as the modes are much softer at the saddle. The harmonic rate may be too high, or another of its saddles may limit it."]}]}, {"charge": "0", "start": {"vacant_O_site_in_the_perfect_film": {"its_metals_(and_how_many_O_each_has)": "Ga at 1.83 Å (4 O), Zn at 1.93 Å (4 O), Zn at 1.96 Å (4 O)", "Bader_charge_e": -1.29, "electron's_potential_energy_over_the_mean_at_O_eV": 0.13}, "trapped_electrons": {"of_the_highest_filled_level": "Zn with 2 O has 31% (and gains 0.76 e), Zn with 3 O has 19% (and gains 0.39 e)", "closest_of_those_metals": "Zn–Zn at 2.44 Å, against 3.21 in the perfect film"}}, "search": "12 relaxations at neighbouring places, 17 NEBs and 21 saddles", "ionising": "It can give electrons to the conduction band. In r²SCAN the lowest such way found has its top 0.35 eV over the start. That is only an upper bound, and has no rate, since the band lies well over its true edge at this k-point. That way is lower than any hop that was found at this charge, so in r²SCAN it would probably ionise first.", "hops": [{"hop": "the vacancy moves", "saddles_on_the_way": 5, "film's_change": {"furthest_move": "O by 2.59 Å", "move_over_0.5_Å": "10 O, 6 Zn, 2 Ga and 1 In", "bonds_broken": "2 In–O, 3 Ga–O and 2 Zn–O", "bonds_made": "7 Zn–O"}, "saddle": {"its_unstable_mode_moves_most": "O", "moving_O's_metals": "Ga at 1.73 Å (3 O), Zn at 1.88 Å (4 O)", "atoms_within_3.5_Å_of_the_moving_O_xyz": "O 0.00 0.00 0.00; Ga -0.57 -1.52 -0.60; Zn 1.75 0.53 0.47; In 1.26 0.75 -2.27; O 1.69 2.25 -0.66; O 0.25 -3.09 -0.16; O -1.93 -1.75 -1.71; O 2.24 1.42 2.09; O 3.12 -1.01 0.95; O -0.65 1.24 -3.14", "imaginary_wavenumber_cm⁻¹": 179}, "end": {"trapped_electrons": {"of_the_highest_filled_level": "In with 4 O has 19% (and gains 0.57 e), Ga with 3 O has 18% (and gains 0.60 e)", "closest_of_those_metals": "In–Ga at 2.80 Å, against 3.70 in the perfect film"}, "metals_about_the_emptied_site": "InGaZn"}, "end_over_the_start_eV": {"r²SCAN": 0.61, "HSE06": 0.47, "DD-PBE0": 0.5, "HISS": 0.58, "HSE06, relaxed": 0.49}, "barrier_eV": {"r²SCAN": 2.24, "HSE06": 2.34, "DD-PBE0": 2.49, "HISS": 2.82, "HSE06, relaxed": 2.38}, "barrier's_range_across_methods": {"eV": 0.59, "percent_of_their_mean": 24}, "zero-point_change_eV": -0.09, "rates": {"100 °C": {"prefactor_THz": 1000.0, "log10_of_the_rate_per_second": {"DD-PBE0": -18.7}}, "250 °C": {"prefactor_THz": 820.0, "log10_of_the_rate_per_second": {"DD-PBE0": -9.1}}, "400 °C": {"prefactor_THz": 740.0, "log10_of_the_rate_per_second": {"DD-PBE0": -3.8}}}, "notes": ["At the saddle, in r²SCAN, HSE06, HISS and relaxed HSE06, the highest filled level lies over the conduction edge or within 0.3 eV of it, so in a larger cell the band may take its electrons."]}], "notes": ["At the start, in r²SCAN, the highest filled level lies over the conduction edge or within 0.3 eV of it, so in a larger cell the band may take its electrons."]}], "note_on_the_runs": "A run of rough relaxations has up to four, with the time of all and the steps of the longest.", "run_times": ["rough r²SCAN relaxations of a search, in our DFT code, 6 runs (167 atoms): 202 to 479 s each on 8 vCPUs (AMD EPYC).", "rough r²SCAN bands, with their saddles and descents, in our DFT code, 64 runs (167 atoms): 108 to 1,552 s each on 8 vCPUs (AMD EPYC, Intel Xeon).", "r²SCAN saddle search and single point, in our DFT code, 4 runs (167 atoms): 279 to 998 s each on 8 vCPUs (AMD EPYC, Intel Xeon).", "single points in HSE06, DD-PBE0, HISS, with the search for lower states, in our DFT code, 4 runs (167 atoms): 37 to 44 s each on one H200.", "HSE06 saddle search and single point, in our DFT code, 2 runs (167 atoms): 30 to 33 s each on one H200.", "r²SCAN relaxation and single point, in our DFT code, 3 runs (167 atoms): 144 to 251 s each on 8 vCPUs (AMD EPYC).", "HSE06 relaxation and single point, in our DFT code, 2 runs (167 atoms): 22 to 29 s each on one H100.", "the whole cell's rough r²SCAN force constants, by finite differences, in our DFT code (167 atoms): 158 s on one H200.", "the whole cell's rough r²SCAN force constants, by finite differences, in our DFT code, 5 runs (167 atoms): 178 to 220 s each on one H100.", "HSE06 relaxation and single point, in our DFT code (167 atoms): 20 s on one H200.", "single points in HSE06, DD-PBE0, HISS, with the search for lower states, in our DFT code, 2 runs (167 atoms): 44 to 144 s each on one H100.", "HSE06 saddle search and single point, in our DFT code (167 atoms): 32 s on one H100.", "single points in r²SCAN, HSE06, DD-PBE0, HISS, with the search for lower states, in our DFT code, 2 runs (167 atoms): 46 to 50 s each on one H100."]}